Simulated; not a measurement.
{"series": "Pairs of P on a site of In with a defect on a site of P in zinc-blende InP, at the charge +1", "what_changes": "the partner", "about": "These values are gathered from the members' own records, and the series may have further members that aren't given here. A pair of members is compared in the methods that have both. The methods disagree on it if two put it in opposite orders, each by more than any stated margin, and it's otherwise too close to tell if one is within that margin. Signs are counted likewise. A percentage is null where the mean size is within the margin. Agreement between methods doesn't show that they're right.", "quantities": [{"quantity": "the relaxation volume with the Fermi level tied to the conduction band's edge, in Å³", "methods_and_checks": ["Plane-wave PAW DFT, from supercells' stresses, with each method on its own lattice. Against measurements, and as a share of their mean size, HSE06 missed the volumes of 12 dopants in Si, Ge, GaAs and diamond by 20% on average, the pressure shifts of 16 levels in Si, Ge, GaAs and InP by 19%, and the traceless dipoles of 6 defects in Si and diamond by 26%, with every clear sign right. Most of those levels' shifts are largely the band's own. No other host was checked, and so no oxide or nitride."], "members": [{"member": "C on a site of P", "HSE06": -28.0, "DD-r²SCAN": -27.2, "r²SCAN": -27.4}, {"member": "O on a site of P", "HSE06": -12.2, "DD-r²SCAN": -12.2, "r²SCAN": -12.4}, {"member": "S on a site of P", "HSE06": 8.2, "DD-r²SCAN": 8.3, "r²SCAN": 8.2}, {"member": "Se on a site of P", "HSE06": 13.8, "DD-r²SCAN": 13.8, "r²SCAN": 13.8}], "agreement": {"margin": 0.7, "all methods": {"on_each_member's_sign": {"agree": 4, "disagree": 0}, "on_each_pair's_order": {"agree": 6, "disagree": 0}}, "DD-r²SCAN against HSE06": {"on_each_member's_sign": {"agree": 4, "disagree": 0}, "on_each_pair's_order": {"agree": 6, "disagree": 0}, "mean_difference": 0.225, "mean_absolute_difference_as_percent_of_the_mean_size": 1.4, "mean_absolute_difference_in_changes_between_members_as_percent_of_their_mean_size": 1.7}, "r²SCAN against HSE06": {"on_each_member's_sign": {"agree": 4, "disagree": 0}, "on_each_pair's_order": {"agree": 6, "disagree": 0}, "mean_difference": 0.1, "mean_absolute_difference_as_percent_of_the_mean_size": 1.3, "mean_absolute_difference_in_changes_between_members_as_percent_of_their_mean_size": 1.6}}}]}